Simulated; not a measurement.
{"material": "P3₁21 AlAsO₄(01-12) on Pbcn ZnTa₂O₆(010)", "family": "junctions of semiconductors and insulators", "design": {"substrate": "ZnTa2O6", "film": "AlAsO4", "fit": 1}, "method": "Our DFT code. r²SCAN+rVV10 with PAW at 480 eV and a dipole correction, on two stoichiometric slabs that meet at one interface, in vacuum. A metal's slab is about 12 Å thick, and another's about 18 to 22 Å, or less in the densest crystals. The learned potential PET-MAD, with D3, thins the strained film, relaxes each slab's far face, and searches the placings of a few stored endings. It moves a magnetic metal, and some other magnets, only as a whole, and those thin as a usual metal does. For up to three pairs of endings, DFT then relaxes up to 6 Å on each side of the interface, with the rest of the film rigid, and the same atoms of each slab alone. The values are those of the pair with the highest work of separation less the cost of its two cuts, which is the potential's less what the bare slabs gain in DFT. Band edges are the unstrained bulk crystals' in HSE06, plus spin–orbit shifts from r²SCAN in VASP where an element is as heavy as Cu (in a magnet, only with Se, Br, Te or I). They are lined up by the atoms' potentials in each slab's middle, and followed to the interface along any field there. Where a metal's carriers enter r²SCAN's own bands, they are read just behind the relaxed atoms. The crystals were relaxed once beforehand in VASP's r²SCAN+rVV10, and PET-MAD ranked their faces.", "check_against_measurements": {"summary": "The valence offsets were compared with published measurements on 103 pairs, whatever face was measured, and the conduction offsets on 40, many of them derived from measured gaps. They were 0.91 and 0.93 eV off (root mean square). Half of the valence offsets were within 0.38 eV, but 19 missed by over 1 eV, and the worst by 3.9 eV. Sorted afterwards, those with a face that is said to be made neutral by a partly filled plane, or with a warning of a field, did no better than predicting no change, and those with a gap of over 6 eV were about 1.2 eV off. The work and the dipole are unchecked. About a fifth of the library was added after this comparison: most of its magnets, ordered alloys and semimetals, every crystal of over 24 atoms, and those with Pr, Nd or a noble gas.", "properties": {"valence offset": {"bar": "missed, with a mean error in a change of 0.92 eV, against a bar of 0.35 and 1.76 for predicting no change", "least_change_taken_as_resolved": "0.95 eV"}, "conduction offset": {"bar": "missed, with a mean error in a change of 0.70 eV, against a bar of 0.35 and 1.42 for predicting no change", "least_change_taken_as_resolved": "0.95 eV"}}}, "no_result": "The band edges of bulk ZnTa₂O₆ couldn't be calculated, so no DFT was run on the interface. The electrons did not reach self-consistency.", "run_times": ["r²SCAN+rVV10 potentials and edges of a bulk crystal in our DFT code, 2 runs (18 to 36 atoms): 13 to 16 s each on 16 vCPUs (Intel Xeon).", "HSE06 band edges of a bulk crystal in our DFT code (36 atoms): 21 s on 60 vCPUs (AMD EPYC).", "HSE06 band edges of a bulk crystal in our DFT code (18 atoms): 14 s on 16 vCPUs (AMD EPYC).", "structure search with the learned potential PET-MAD and D3 (270 atoms): 641 s on 16 vCPUs (Intel Xeon)."]}